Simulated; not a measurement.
{"material": "Fd-3m La₂Sn₂O₇(100) on P6₃mc GaN(11-20)", "family": "junctions of semiconductors and insulators", "design": {"substrate": "GaN", "film": "La2Sn2O7", "fit": 1}, "method": "One abrupt interface between two stoichiometric slabs in vacuum, at 0 K, with the film strained to the substrate. Indices are on the axes of each space group's standard setting. Each crystal was relaxed beforehand in r²SCAN+rVV10 in VASP. The learned potential PET-MAD ranked its faces and endings, and with D3 chose the arrangement, and but for magnetic metals and some other magnets set the film's thinning and inner displacements and each slab's far face, which DFT holds as they are. r²SCAN+rVV10 in our DFT code (PAW, 480 eV, dipole correction) relaxed up to 6 Å on each side of the interface, and the same atoms of each slab alone, for up to three pairs of endings. The values are those of the pair with the highest work of separation less the cost of its two cuts, which is the potential's less what the bare slabs gain in DFT. That pair's bare film is then compared, by its shape, with a table, made once beforehand, of the substrates that this library's calculations relaxed for the same cut of its face. Here the most like of them lies clearly above the lowest in a cell that tiles this one, of those with no more paired anions. So the film is also started from that lowest slab, strained to fit, and relaxed and run in the same way as the search's. It ends 0.38 J/m² lower, so the work of separation, the film's bare levels and the dipole are that film's. The field that carries the film's band edges to the interface in the joined cell is still fitted with the search's own film. Band edges are those of the unstrained bulk crystals in HSE06, plus any spin–orbit shift, lined up by the atoms' potentials in each slab's middle, and followed to the interface along any field there. The spin–orbit shifts of GaN and La₂Sn₂O₇ are from r²SCAN in VASP.", "check_against_measurements": {"summary": "The valence offsets were compared with published measurements on 103 pairs, whatever face was measured, and the conduction offsets on 40, many of them derived from measured gaps. They were 0.91 and 0.93 eV off (root mean square). Half of the valence offsets were within 0.38 eV, but 19 missed by over 1 eV, and the worst by 3.9 eV. Sorted afterwards, those with a face that is said to be made neutral by a partly filled plane, or with a warning of a field, did no better than predicting no change, and those with a gap of over 6 eV were about 1.2 eV off. The work and the dipole are unchecked. About a fifth of the library was added after this comparison: most of its magnets, ordered alloys and semimetals, every crystal of over 24 atoms, and those with Pr, Nd or a noble gas.", "properties": {"valence offset": {"bar": "missed, with a mean error in a change of 0.92 eV, against a bar of 0.35 and 1.76 for predicting no change", "least_change_taken_as_resolved": "0.95 eV"}, "conduction offset": {"bar": "missed, with a mean error in a change of 0.70 eV, against a bar of 0.35 and 1.42 for predicting no change", "least_change_taken_as_resolved": "0.95 eV"}}}, "known_limit": "Our DFT code often warns that a k-mesh, which is shifted off Γ, lacks the crystal's symmetry. For 107 bulk crystals with that warning, the HSE06 gaps were within 0.1 eV of VASP's. Its effect on the slabs is untested.", "warnings": ["Nothing tests how far the two crystals would react in time, or whether this interface could be grown. Other faces, endings or oxygen contents can give very different values."], "caution": "Some of these results are doubtful; see the notes after them.", "substrate": {"formula": "GaN", "space_group": "P6_3mc", "lattice_lengths_A": [3.182, 3.182, 5.183], "face": "(11-20)", "cells_in_the_ending": 1, "outer_planes_before_relaxing": "Ga₂N₂, Ga₂N₂ at 1.6 Å", "on_the_relaxed_bare_face": "each element's outermost atom lies at a depth of 0.0 Å for N and 0.2 Å for Ga", "hse06_gap_eV": 3.2, "r2scan_rvv10_gap_without_spin_orbit_coupling_eV": 2.32, "spin_orbit_coupling_included": true, "bare_ionisation_energy_eV": 6.63, "bare_electron_affinity_eV": 3.43}, "film": {"formula": "La2Sn2O7", "space_group": "Fd-3m", "lattice_lengths_A": [10.705, 10.705, 10.705], "face": "(100)", "cells_in_the_ending": 1, "outer_planes_before_relaxing": "LaSn, O at 0.9 Å, O₅ at 1.3 Å, O at 1.8 Å (the cut goes through a plane of La₂Sn₂, and leaves it partly filled, with LaSn)", "on_the_relaxed_bare_face": "each element's outermost atom lies at a depth of 0.0 Å for O, 1.1 Å for La and 1.5 Å for Sn", "note": "The lattice lengths are the unstrained crystal's, and the bare levels the strained film's.", "hse06_gap_eV": 4.44, "r2scan_rvv10_gap_without_spin_orbit_coupling_eV": 3.54, "spin_orbit_coupling_included": true, "bare_ionisation_energy_eV": null, "bare_electron_affinity_eV": null}, "fit": "1 cell of La₂Sn₂O₇(100) on 2 of GaN(11-20), with [01-1] along [1-101], in 57.1 Å² and 173 atoms; the film is strained by +3.0% and −3.2% in the plane and +0.2% along its normal", "values": {"valence_offset_eV": -1.0, "conduction_offset_eV": 0.24, "work_of_separation_J_per_m2": 1.44, "shortest_distance_across_A": 1.87, "interface_dipole_eV": null, "alignment": "straddling (type I), with the lower conduction edge in GaN and the higher valence edge in GaN"}, "standard_errors": {"valence_offset_eV": 0.49, "conduction_offset_eV": 0.49, "work_of_separation_J_per_m2": 0.14, "shortest_distance_across_A": 0.02, "interface_dipole_eV": null}, "definitions": {"valence_offset_eV": "The film's valence edge less the substrate's.", "conduction_offset_eV": "The film's conduction edge less the substrate's.", "work_of_separation_J_per_m2": "The energy to part the interface into two relaxed slabs, with the film still strained.", "shortest_distance_across_A": "The shortest distance between an atom of the substrate and one of the film.", "interface_dipole_eV": "How far joining raises the film's levels against the substrate's, from where a common vacuum level puts them.", "standard_errors": "Rough allowances for tied endings or joined cells, a field in a slab, charge in r²SCAN's bands or a semimetal's gap on the k-mesh. They aren't statistical, and leave out the method's own error."}, "search": ["the learned potential PET-MAD, with D3's dispersion, relaxed 48 placings of 3 pairs of endings, and has a work of separation of 1.55 J/m² for this one, against its own bare slabs", "GaN ends, before relaxing and in one cell of its face, in Ga₂N₂, Ga₂N₂ at 1.6 Å", "La₂Sn₂O₇ ends, before relaxing and in one cell of its face, in LaSn, O at 0.9 Å, O₅ at 1.3 Å, O at 1.8 Å (the cut goes through a plane of La₂Sn₂, and leaves it partly filled, with LaSn)"], "other_endings": ["with La₂Sn₂O₇ ending in O₂, LaSn at 1.3 Å, O at 2.2 Å, O₃ at 2.7 Å (the cut goes through a plane of O₅, and leaves it partly filled, with O₂), the search's own cells rank 0.14 J/m² behind in the same DFT, and that pair was taken no further", "with La₂Sn₂O₇ ending in O, LaSn at 1.3 Å, O at 2.2 Å, O₄ at 2.7 Å (the cut goes through a plane of O₅, and leaves it partly filled, with O), the search's own cells rank 0.56 J/m² behind in the same DFT, and that pair was taken no further", "another pair of endings ties with the first, in this ranking or in the potential's alone, so its values could have come first"], "bonding": "shortest distance across 1.87 Å (O–Ga, the film's atom first); contacts within 1.17 times their covalent radii and 0.7 Å of both atoms' shortest: O–Ga 5.3 per nm² at 1.87–1.95 Å, Sn–N 1.8 per nm² at 2.06 Å, La–N 3.5 per nm² at 2.54–3.15 Å, La–Ga 1.8 per nm² at 3.09 Å", "structure": {"cell_A": [[5.183, 5.512, 0.0], [-5.183, 5.512, 0.0], [0.0, 0.0, 51.2]], "symbols": "Ga Ga N N Ga Ga N N Ga Ga N N Ga Ga N N Ga Ga N N Ga Ga N N Ga Ga N N Ga Ga N N Ga Ga N N Ga Ga N N Ga Ga N N Ga Ga N N Ga Ga N N Ga Ga N N Ga Ga N N Ga Ga N N Ga Ga N N Ga Ga N N Ga Ga N N Ga Ga N N Ga Ga N N Ga Ga N N Ga Ga N N Ga Ga N N La Sn O O O O O O O La La Sn Sn O O O O O O O La La Sn Sn O O O O O O O La La Sn Sn O O O O O O O La La Sn Sn O O O O O O O La La Sn Sn O O O O O O O La La Sn Sn O O O O O O O La Sn", "substrate_atoms": 96, "positions_from_the_learned_potential_A": [[-0.13, 6.24, 7.12], [2.46, 4.78, 7.12], [-1.93, 6.45, 6.9], [0.66, 4.57, 6.9], [-0.0, 9.17, 8.44], [-2.59, 7.37, 8.44], [3.23, 3.68, 8.48], [0.64, 1.84, 8.48], [-0.01, 6.42, 10.1], [2.59, 4.6, 10.1], [-1.96, 6.44, 10.07], [0.63, 4.58, 10.07], [-0.0, 9.19, 11.67], [-2.59, 7.35, 11.67], [3.23, 3.67, 11.67], [0.64, 1.84, 11.67], [-0.0, 6.43, 13.26], [2.59, 4.59, 13.26], [-1.95, 6.43, 13.26], [0.64, 4.59, 13.26], [-0.0, 9.19, 14.85], [-2.59, 7.35, 14.85], [3.23, 3.67, 14.85], [0.64, 1.84, 14.85], [-0.0, 6.43, 16.44], [2.59, 4.59, 16.44], [-1.95, 6.43, 16.44], [0.64, 4.59, 16.44], [-0.0, 9.19, 18.03], [-2.59, 7.35, 18.03], [3.23, 3.67, 18.03], [0.64, 1.84, 18.03], [-0.01, 6.43, 19.62], [2.61, 4.59, 19.63], [-1.96, 6.44, 19.63], [0.65, 4.6, 19.59], [0.01, 9.16, 21.23], [-2.57, 7.35, 21.28], [3.24, 3.67, 21.19], [0.65, 1.83, 21.2], [-0.0, 6.46, 22.82], [2.64, 4.58, 22.84], [-1.96, 6.45, 22.91], [0.67, 4.6, 22.75], [-0.04, 9.1, 24.49], [-2.65, 7.47, 24.61], [3.23, 3.7, 24.36], [0.62, 1.7, 24.38], [-0.13, 0.73, 7.12], [-2.72, 4.78, 7.12], [3.25, 6.45, 6.9], [0.66, 10.09, 6.9], [-0.0, 3.65, 8.44], [2.59, 7.37, 8.44], [-1.95, 3.68, 8.48], [0.64, 7.35, 8.48], [-0.01, 0.91, 10.1], [-2.6, 4.6, 10.1], [3.22, 6.44, 10.07], [0.63, 10.09, 10.07], [-0.0, 3.67, 11.67], [2.59, 7.35, 11.67], [-1.95, 3.67, 11.67], [0.64, 7.35, 11.67], [-0.0, 0.92, 13.26], [-2.59, 4.59, 13.26], [3.23, 6.43, 13.26], [0.64, 10.11, 13.26], [-0.0, 3.67, 14.85], [2.59, 7.35, 14.85], [-1.95, 3.67, 14.85], [0.64, 7.35, 14.85], [-0.0, 0.92, 16.44], [-2.59, 4.59, 16.44], [3.23, 6.43, 16.44], [0.64, 10.11, 16.44], [-0.0, 3.67, 18.03], [2.59, 7.35, 18.03], [-1.95, 3.67, 18.03], [0.64, 7.35, 18.03], [0.0, 0.91, 19.62], [-2.6, 4.6, 19.62], [3.24, 6.43, 19.6], [0.63, 10.1, 19.62], [-0.0, 3.68, 21.14], [2.6, 7.35, 21.2], [-1.95, 3.69, 21.19], [0.64, 7.33, 21.19], [0.02, 0.81, 22.76], [-2.59, 4.62, 22.84], [3.25, 6.42, 22.75], [0.65, 10.04, 22.83], [-0.09, 3.33, 23.93], [2.55, 7.42, 24.35], [-1.85, 3.66, 24.29], [0.68, 7.32, 24.36], [1.41, 5.53, 44.26], [-3.45, 5.94, 44.3], [0.44, 10.09, 43.75], [2.85, 7.03, 43.5], [-2.02, 5.08, 43.26], [2.91, 4.21, 43.2], [0.12, 7.07, 43.21], [0.99, 1.88, 43.22], [0.41, 4.48, 42.46], [1.73, 8.62, 42.24], [4.28, 5.9, 42.1], [1.81, 3.18, 41.83], [-0.82, 5.93, 41.8], [-2.1, 7.31, 41.01], [0.49, 10.02, 40.7], [0.46, 6.82, 40.49], [0.52, 2.27, 40.52], [-1.7, 4.57, 40.52], [2.66, 4.52, 40.49], [3.08, 7.29, 40.13], [-3.45, 5.9, 39.29], [-0.76, 8.68, 39.28], [1.8, 5.93, 39.24], [-0.84, 3.16, 39.26], [0.48, 4.54, 38.37], [-2.11, 7.29, 37.89], [3.08, 5.04, 37.9], [-2.11, 4.04, 37.9], [0.02, 1.79, 37.89], [0.95, 7.29, 37.89], [0.48, 10.05, 37.41], [1.78, 3.16, 36.55], [-0.81, 5.92, 36.55], [1.78, 8.67, 36.55], [4.37, 5.92, 36.55], [3.07, 7.3, 35.69], [0.48, 4.54, 35.21], [0.48, 1.28, 35.21], [0.49, 7.79, 35.21], [3.54, 4.53, 35.21], [-2.57, 4.54, 35.21], [-2.11, 7.29, 34.73], [1.78, 5.92, 33.87], [-0.81, 3.16, 33.87], [-3.41, 5.91, 33.87], [-0.81, 8.67, 33.87], [0.48, 10.05, 33.01], [3.08, 7.29, 32.53], [-2.1, 5.04, 32.53], [3.07, 4.04, 32.53], [0.02, 7.3, 32.52], [0.95, 1.78, 32.52], [0.48, 4.54, 32.05], [1.72, 8.67, 31.13], [4.42, 5.93, 31.11], [1.81, 3.16, 31.17], [-0.84, 5.92, 31.19], [-2.1, 7.3, 30.19], [0.46, 10.0, 29.55], [0.58, 6.78, 30.06], [0.44, 2.27, 29.97], [-1.68, 4.54, 29.93], [2.69, 4.57, 29.91], [3.07, 7.35, 29.44], [-3.27, 5.82, 28.25], [-0.97, 8.74, 28.17], [1.78, 5.97, 28.66], [-0.78, 3.17, 28.6], [0.67, 4.43, 27.95], [-2.08, 6.97, 26.33], [3.15, 5.25, 27.33], [-1.92, 4.21, 27.28], [0.07, 1.73, 27.37], [0.63, 7.15, 27.41], [0.3, 10.08, 26.07], [-0.29, 5.5, 26.11], [4.31, 6.21, 25.98]], "relaxed_positions_A": [[-0.13, 6.24, 7.12], [2.46, 4.78, 7.12], [-1.93, 6.45, 6.9], [0.66, 4.57, 6.9], [-0.0, 9.17, 8.44], [-2.59, 7.37, 8.44], [3.23, 3.68, 8.48], [0.64, 1.84, 8.48], [-0.01, 6.42, 10.1], [2.59, 4.6, 10.1], [-1.96, 6.44, 10.07], [0.63, 4.58, 10.07], [-0.0, 9.19, 11.67], [-2.59, 7.35, 11.67], [3.23, 3.67, 11.67], [0.64, 1.84, 11.67], [-0.0, 6.43, 13.26], [2.59, 4.59, 13.26], [-1.95, 6.43, 13.26], [0.64, 4.59, 13.26], [-0.0, 9.19, 14.85], [-2.59, 7.35, 14.85], [3.23, 3.67, 14.85], [0.64, 1.84, 14.85], [-0.0, 6.43, 16.44], [2.59, 4.59, 16.44], [-1.95, 6.43, 16.44], [0.64, 4.59, 16.44], [-0.0, 9.19, 18.03], [-2.59, 7.35, 18.03], [3.23, 3.67, 18.03], [0.64, 1.84, 18.03], [-0.03, 6.43, 19.6], [2.59, 4.59, 19.62], [-1.98, 6.43, 19.64], [0.63, 4.6, 19.6], [-0.03, 9.15, 21.23], [-2.62, 7.34, 21.26], [3.2, 3.66, 21.2], [0.6, 1.83, 21.22], [-0.07, 6.44, 22.78], [2.57, 4.57, 22.83], [-2.02, 6.41, 22.88], [0.61, 4.58, 22.76], [-0.16, 9.06, 24.46], [-2.61, 7.38, 24.55], [3.14, 3.64, 24.33], [0.61, 1.69, 24.36], [-0.13, 0.73, 7.12], [-2.72, 4.78, 7.12], [3.25, 6.45, 6.9], [0.66, 10.09, 6.9], [-0.0, 3.65, 8.44], [2.59, 7.37, 8.44], [-1.95, 3.68, 8.48], [0.64, 7.35, 8.48], [-0.01, 0.91, 10.1], [-2.6, 4.6, 10.1], [3.22, 6.44, 10.07], [0.63, 10.09, 10.07], [-0.0, 3.67, 11.67], [2.59, 7.35, 11.67], [-1.95, 3.67, 11.67], [0.64, 7.35, 11.67], [-0.0, 0.92, 13.26], [-2.59, 4.59, 13.26], [3.23, 6.43, 13.26], [0.64, 10.11, 13.26], [-0.0, 3.67, 14.85], [2.59, 7.35, 14.85], [-1.95, 3.67, 14.85], [0.64, 7.35, 14.85], [-0.0, 0.92, 16.44], [-2.59, 4.59, 16.44], [3.23, 6.43, 16.44], [0.64, 10.11, 16.44], [-0.0, 3.67, 18.03], [2.59, 7.35, 18.03], [-1.95, 3.67, 18.03], [0.64, 7.35, 18.03], [-0.02, 0.91, 19.61], [-2.62, 4.59, 19.62], [3.22, 6.43, 19.62], [0.61, 10.1, 19.64], [-0.05, 3.67, 21.12], [2.56, 7.34, 21.23], [-1.99, 3.67, 21.2], [0.61, 7.32, 21.19], [-0.07, 0.78, 22.72], [-2.65, 4.57, 22.85], [3.18, 6.41, 22.82], [0.59, 10.03, 22.86], [-0.2, 3.32, 23.88], [2.41, 7.41, 24.42], [-1.93, 3.6, 24.32], [0.54, 7.31, 24.34], [1.66, 5.63, 44.29], [-3.2, 6.03, 44.34], [0.69, 10.19, 43.78], [3.1, 7.13, 43.53], [-1.77, 5.18, 43.3], [3.16, 4.3, 43.23], [0.36, 7.17, 43.24], [1.24, 1.98, 43.25], [0.66, 4.58, 42.49], [1.98, 8.72, 42.27], [4.53, 6.0, 42.13], [2.06, 3.28, 41.86], [-0.57, 6.02, 41.83], [-1.85, 7.41, 41.04], [0.74, 10.12, 40.73], [0.71, 6.91, 40.52], [0.77, 2.36, 40.55], [-1.45, 4.67, 40.55], [2.9, 4.62, 40.52], [3.33, 7.39, 40.16], [-3.2, 6.0, 39.32], [-0.52, 8.78, 39.31], [2.05, 6.02, 39.27], [-0.59, 3.25, 39.29], [0.73, 4.63, 38.4], [-1.86, 7.39, 37.92], [3.33, 5.13, 37.93], [-1.87, 4.14, 37.93], [0.27, 1.88, 37.92], [1.2, 7.38, 37.92], [0.73, 10.15, 37.44], [2.03, 3.26, 36.58], [-0.56, 6.01, 36.58], [2.03, 8.77, 36.58], [4.62, 6.01, 36.58], [3.32, 7.39, 35.72], [0.73, 4.63, 35.24], [0.73, 1.38, 35.24], [0.74, 7.89, 35.24], [3.79, 4.63, 35.24], [-2.32, 4.64, 35.24], [-1.86, 7.39, 34.76], [2.03, 6.01, 33.9], [-0.56, 3.26, 33.9], [-3.16, 6.01, 33.9], [-0.56, 8.77, 33.9], [0.73, 10.15, 33.04], [3.32, 7.39, 32.56], [-1.86, 5.13, 32.56], [3.32, 4.14, 32.56], [0.27, 7.4, 32.55], [1.2, 1.87, 32.55], [0.73, 4.64, 32.08], [1.99, 8.78, 31.23], [4.67, 6.02, 31.18], [2.04, 3.26, 31.24], [-0.59, 6.02, 31.27], [-1.87, 7.39, 30.25], [0.71, 10.06, 29.59], [0.76, 6.93, 30.09], [0.67, 2.38, 30.03], [-1.36, 4.62, 29.95], [2.94, 4.68, 29.86], [3.28, 7.39, 29.35], [-2.92, 5.87, 28.36], [-0.7, 8.72, 28.37], [1.89, 6.07, 28.71], [-0.48, 3.24, 28.63], [1.11, 4.42, 27.85], [-2.07, 6.81, 26.25], [2.87, 6.42, 25.97], [-1.61, 4.23, 27.32], [0.3, 1.63, 27.54], [0.61, 7.12, 27.5], [0.18, 9.93, 26.18], [-0.1, 5.53, 26.03], [4.81, 6.3, 25.94]], "largest_force_eV_per_A": 0.03}, "notes_on_the_results": {"warnings": ["The slab of La₂Sn₂O₇ carries a field, by which its levels are put 0.82 eV lower at the interface than in its middle. The values are less sure for that.", "Alone, the slab of La₂Sn₂O₇ has states deep in its gap, as a face that isn't fully reconstructed does. Its bare levels, the dipole and the work may therefore be far from a real surface's, and so may the line-up where the crystals hardly bond.", "The joined cell has next to no gap in r²SCAN, so the offsets depend on how the states there are filled.", "The joined cell has rearranged, moving an atom of O in La₂Sn₂O₇ by 1.8 Å, and another search could end elsewhere.", "The crystals have begun to react or mix, and the values include that. These atoms have lost at least half of their shortest bonds to their own crystal, and are bonded to the other: 1 O of La₂Sn₂O₇ (from Sn to Ga).", "Alone, the slab of La₂Sn₂O₇ has rearranged, moving an atom of O by 2.7 Å. Its bare levels are that slab's, and the work is measured against it.", "The joined cell is the search's own, and wasn't started again from the lower bare film, so it may not be the lowest. A lower one would have a higher work, and could have another line-up and dipole.", "The comparison with measurements had each search's own bare slabs and joined cell, so it doesn't test a work that is found this way."], "why_null": "Values of bare_ionisation_energy_eV, bare_electron_affinity_eV and interface_dipole_eV that aren't known to be sound are left out."}, "run_times": ["structure search with the learned potential PET-MAD and D3 (173 atoms): 596 s on 16 vCPUs (AMD EPYC).", "r²SCAN+rVV10 potentials and edges of a bulk crystal in our DFT code, 2 runs (4 to 22 atoms): 6 to 7 s each on 16 vCPUs (AMD EPYC, Intel Xeon).", "HSE06 band edges of a bulk crystal in our DFT code (4 atoms): 9 s on 16 vCPUs (Intel Xeon).", "HSE06 band edges of a bulk crystal in our DFT code (22 atoms): 20 s on 60 vCPUs (AMD EPYC).", "r²SCAN+rVV10 relaxation of a slab in our DFT code, 7 runs (77 to 173 atoms): 32 to 253 s each on 16 vCPUs (AMD EPYC).", "r²SCAN+rVV10 single point of a slab in our DFT code, 7 runs (77 to 173 atoms): 48 to 636 s each on 16 vCPUs (AMD EPYC, Intel Xeon).", "r²SCAN+rVV10 relaxation of the film that starts from the table's slab in our DFT code (77 atoms): 226 s on 16 vCPUs (Intel Xeon).", "r²SCAN+rVV10 single point of the film that starts from the table's slab in our DFT code (77 atoms): 100 s on 16 vCPUs (Intel Xeon).", "HSE06 band edges of GaN, at listed points and over the zone, in our DFT code (4 atoms): 8 s on 16 vCPUs (AMD EPYC).", "HSE06 band edges of La₂Sn₂O₇, at listed points and over the zone, in our DFT code (22 atoms): 28 s on 16 vCPUs (AMD EPYC)."]}